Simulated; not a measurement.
{"property": "segregation of a dopant, solute or vacancy to a planar fault", "host": "ZnSe", "host_structure": "zinc-blende", "fault": "intrinsic stacking fault on (1 1 1)", "guest": "interstitial H, at a charge of +1", "series": ["Interstitials at the intrinsic stacking fault on (1 1 1) in zinc-blende ZnSe"], "definition": "A segregation energy is that of the cell with the guest at a site, less that with it at the reference, 11.3 Å from the fault's middle. A negative one means that the fault binds the guest. The cell has a uniform background of opposite charge, and no free carriers. The record is for this charge alone, which needn't be the stable one. The fault is polar: in r²SCAN an electron's potential energy steps by +0.013 eV across it, as the height rises towards the cation face. So a positive guest lies 0.013 eV higher anywhere below the fault, until free carriers screen the step. Its energies are shifted to count from the crystal on the other side, with the repeated cell's own field taken out. Every method takes r²SCAN's step, so they agree more than they otherwise would.", "method": "r²SCAN, with plane waves and PAW, in a fixed periodic cell of 192 sites, in which the faults lie 26 Å apart and the guest 13.9 Å from its images. The learned potential PET-MAD, which knows no charge, relaxed 28 starts, in the empty spheres and bonds near the fault and far from it. r²SCAN relaxed every atom from 16 starts, among them the potential's lowest forms, shaken and without symmetry. The plane waves faded out smoothly about a cutoff of 510 eV, with Gaussian smearing of 0.01 eV, and energies are taken to zero width. The k-mesh was 2×2×1, shifted off Γ. The DFT code's search for lower electronic states ran on each final structure, and included magnetic ones. HSE06 and PBEsol repeated the main sites as single points on r²SCAN's structures, at 480 and 480 eV. The structures were scaled by 0.994 for PBEsol, which brings the pure host to that functional's own volume. There is no spin–orbit coupling, and no vibration or temperature. Neighbours are listed out to 2.99 Å, or to 1.22 times the nearest one's distance if that is more.", "known_errors": "No segregation energy has been checked against a measurement. Wider or longer cells moved ten guests' energies by 0.003 eV (3%) on average, and at most by 0.019. A search with about three times the starts, and harder shakes, changed one of 32 cases drawn at random by over 0.01 eV: an interstitial H, by 0.08. None of those guests had a lone pair.", "segregation_energy_on_the_lowest_site_found_in_the_fault's_own_layers_eV": {"r2SCAN": -0.048, "HSE06": -0.058, "PBEsol": -0.048}, "agreement": "The methods agree on the sign. They span 0.01, or 19% of their mean size.", "sites": [{"height_ang": -0.1, "segregation_energy_eV": {"r2SCAN": 0.01}, "r2SCAN": {"neighbours_ang": "1 Se at 1.472, 1 Zn at 2.109", "bader_charge_e": -0.11, "gap_on_a_mesh_that_misses_the_band_edges_eV": 2.5}}, {"height_ang": -1.51, "segregation_energy_eV": {"r2SCAN": 0.0}, "r2SCAN": {"neighbours_ang": "1 Se at 1.473, 1 Zn at 2.092", "bader_charge_e": -0.11, "gap_on_a_mesh_that_misses_the_band_edges_eV": 2.48}}, {"height_ang": 1.76, "segregation_energy_eV": {"r2SCAN": -0.048, "HSE06": -0.058, "PBEsol": -0.048}, "r2SCAN": {"neighbours_ang": "1 Se at 1.472, 1 Zn at 2.185", "bader_charge_e": -0.1, "gap_on_a_mesh_that_misses_the_band_edges_eV": 2.54}}, {"height_ang": 3.19, "segregation_energy_eV": {"r2SCAN": 0.012}, "r2SCAN": {"neighbours_ang": "1 Se at 1.472, 1 Zn at 2.101", "bader_charge_e": -0.11, "gap_on_a_mesh_that_misses_the_band_edges_eV": 2.49}}, {"height_ang": -3.35, "segregation_energy_eV": {"r2SCAN": 0.01}, "r2SCAN": {"neighbours_ang": "1 Se at 1.473, 1 Zn at 2.101", "bader_charge_e": -0.11, "gap_on_a_mesh_that_misses_the_band_edges_eV": 2.48}}, {"height_ang": -4.79, "segregation_energy_eV": {"r2SCAN": 0.021}, "r2SCAN": {"neighbours_ang": "1 Se at 1.473, 1 Zn at 2.089", "bader_charge_e": -0.11, "gap_on_a_mesh_that_misses_the_band_edges_eV": 2.46}}, {"height_ang": 5.03, "segregation_energy_eV": {"r2SCAN": -0.037}, "r2SCAN": {"neighbours_ang": "1 Se at 1.471, 1 Zn at 2.188", "bader_charge_e": -0.1, "gap_on_a_mesh_that_misses_the_band_edges_eV": 2.53}}, {"height_ang": 9.77, "segregation_energy_eV": {"r2SCAN": 0.007}, "r2SCAN": {"neighbours_ang": "1 Se at 1.473, 1 Zn at 2.093", "bader_charge_e": -0.11, "gap_on_a_mesh_that_misses_the_band_edges_eV": 2.45}}, {"height_ang": -11.32, "role": "the reference", "stands_at_eV": 0.013, "r2SCAN": {"neighbours_ang": "1 Se at 1.473, 1 Zn at 2.097", "bader_charge_e": -0.11, "gap_on_a_mesh_that_misses_the_band_edges_eV": 2.44}}, {"height_ang": 12.08, "segregation_energy_eV": {"r2SCAN": 0.206}, "r2SCAN": {"neighbours_ang": "1 Se at 1.470, 1 Zn at 2.624, 2 Zn at 2.660, 1 Se at 2.799, 2 Se at 2.844", "bader_charge_e": -0.03, "gap_on_a_mesh_that_misses_the_band_edges_eV": 2.48}}, {"height_ang": 13.04, "segregation_energy_eV": {"r2SCAN": 0.007}, "r2SCAN": {"neighbours_ang": "1 Se at 1.473, 1 Zn at 2.093", "bader_charge_e": -0.11, "gap_on_a_mesh_that_misses_the_band_edges_eV": 2.43}}], "clean_fault_r2SCAN": {"energy_mJ_per_m2": 18.9, "expansion_along_the_normal_ang": 0.024, "volume_for_each_site_ang3": 22.77}, "perfect_crystal_r2SCAN": {"space_group": "F-43m (216)", "unstrained_cell_to_which_the_indices_refer": {"a_ang": 5.667, "b_ang": 5.667, "c_ang": 5.667, "alpha": 90.0, "beta": 90.0, "gamma": 90.0}, "bulk_modulus_at_fixed_shape_and_sites_GPa": 65, "unstrained_gap_eV": 1.88}, "structures_r2SCAN": {"about": "The atoms are those nearest the guest, in Å from it, with z along the fault's normal.", "cell_ang": [[12.021, -6.94, 0.0], [0.0, 13.88, 0.0], [0.0, 0.0, 26.197]], "at_a_height_of_1.76_ang": ["H 0.000 0.000 0.000", "Se 0.000 0.000 1.472", "Zn 0.000 0.000 -2.185", "Zn -2.136 -1.233 2.014", "Zn 0.000 2.467 2.014", "Zn 2.136 -1.233 2.014", "Se -2.062 -1.190 -2.207", "Se 0.000 2.381 -2.207", "Se 2.062 -1.190 -2.207", "Se 2.015 3.478 1.111", "Se 4.019 0.007 1.111", "Se -2.004 -3.484 1.111", "Se 2.004 -3.484 1.111", "Se -4.019 0.007 1.111", "Se -2.016 3.478 1.111", "Zn 2.044 3.483 -1.346", "Zn 4.037 0.029 -1.346", "Zn -1.994 -3.511 -1.346", "Zn 1.994 -3.511 -1.345", "Zn -4.038 0.029 -1.346", "Zn -2.044 3.482 -1.346"], "at_the_reference": ["H 0.000 0.000 0.000", "Se 0.001 -0.001 1.473", "Zn 0.001 -0.001 -2.097", "Zn -2.141 -1.237 1.997", "Zn 0.001 2.473 1.997", "Zn 2.142 -1.237 1.997", "Se 2.054 1.184 -2.225", "Se -2.052 1.184 -2.225", "Se 0.001 -2.372 -2.225", "Se 2.013 3.476 1.083", "Se -4.017 0.004 1.083", "Se -2.012 3.476 1.083", "Se 4.018 0.004 1.083", "Se -2.004 -3.482 1.083", "Se 2.005 -3.482 1.083", "Zn -1.986 3.511 -1.370", "Zn 1.987 3.511 -1.370", "Zn -4.034 -0.037 -1.370", "Zn 4.035 -0.037 -1.370", "Zn -2.047 -3.477 -1.370", "Zn 2.049 -3.477 -1.370"]}, "run_times": ["r²SCAN relaxation of the perfect crystal, in the DFT code (2 atoms): 9 s on 8 vCPUs (AMD EPYC).", "r²SCAN relaxation of a fault, with single points of it and of the perfect crystal, in the DFT code, 2 runs (16 to 28 atoms): 96 to 167 s each on 16 vCPUs (AMD EPYC).", "a search of a guest's sites and forms on the learned potential PET-MAD (192 atoms): 252 s on 16 vCPUs (AMD EPYC).", "r²SCAN runs of the wide cell without a guest, in the DFT code, 2 runs (192 atoms): 52 to 373 s each on 16 vCPUs (AMD EPYC, Intel Xeon).", "r²SCAN relaxation and single point of a guest at one site, in the DFT code, 16 runs (193 atoms): 565 to 2,144 s each on 16 vCPUs (AMD EPYC, Intel Xeon).", "HSE06 single points on r²SCAN's structures, in the DFT code (193 atoms): 2,437 s on 32 vCPUs (Intel Xeon).", "PBEsol search for the perfect crystal's volume, in the DFT code (2 atoms): 4 s on 8 vCPUs (AMD EPYC).", "PBEsol single points on r²SCAN's structures, in the DFT code, 2 runs (193 atoms): 244 to 689 s each on 16 vCPUs (AMD EPYC, Intel Xeon)."]}